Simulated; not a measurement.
{"formula": "Zr6Sn2P", "space_group": "P-62m", "property": "plasma frequency and Fermi velocity", "method": {"name": "r²SCAN", "program": "The DFT code and BoltzTraP2 26.3.1", "known_error": "In our tests on 28 metals, its plasma frequencies missed the measured ones by 13% in the median and were mostly too high, most of all in the magnets Fe and FeSn, at 1.7 and 2.6 times the measured."}, "notes": ["BoltzTraP2 interpolated the bands from 108 irreducible k-points. The sums over the Fermi surface are at 300 K, without spin–orbit coupling. The plasma frequency is Drude's, unscreened. All electrons are taken to have one mean free path λ, which isn't calculated. Correlations that make electrons heavier are left out."], "structure": {"cell": {"a": 7.609, "c": 3.853}, "sites": [["Zr", "3f", 0.2419, 0, 0], ["Zr", "3g", 0.6111, 0, 0.5], ["Sn", "2c", "1/3", "2/3", 0], ["P", "1b", 0, 0, 0.5]], "relaxed_in": "r²SCAN", "starting_structure": "a guess, made by putting other elements into another crystal's structure, and relaxing or resizing it with learned potentials"}, "values": {"plasma_frequency_eV": 2.28, "rms_fermi_velocity_1e5_m_per_s": 3.83, "resistivity_times_mean_free_path_1e-16_ohm_m2": 37.3, "lowest_plasma_frequency_eV": 1.47, "highest_plasma_frequency_eV": 3.35, "resistivity_times_mean_free_path_along_best_axis_1e-16_ohm_m2": 17.3, "resistivity_times_mean_free_path_along_worst_axis_1e-16_ohm_m2": 87.9}, "ground_state": {"method": "r²SCAN", "program": "dft", "energy_above_hull_meV_per_atom": 0, "magnetic_order": "none"}, "notes_on_the_results": {"notes": ["The plasma frequency is 1.47 eV in the ab plane and 3.35 along c, with a root mean square of 2.28. On their own k-mesh, these sums have 0.29 states per eV and atom at the Fermi level.", "The resistivity times λ is 87.9 × 10⁻¹⁶ Ω m² in the ab plane and 17.3 along c, with a harmonic mean of 37.3."]}, "run_times": {"this_property": ["r²SCAN single point with band energies, 2 runs (9 atoms, 250 k-points): 21 s (bands at 49 k-points) and 26 s (bands at 108 k-points) on 4 vCPUs (AMD EPYC).", "r²SCAN single point with band energies (9 atoms, 250 k-points, bands at 320 k-points): 22 s on 16 vCPUs (AMD EPYC).", "BoltzTraP2, band interpolation and Boltzmann transport, 2 runs (9 atoms, 6 bands): 3 s (108 irreducible k-points) and 4 s (49 irreducible k-points) on 4 vCPUs (AMD EPYC).", "Together these used 9.5 vCPU-minutes."]}}